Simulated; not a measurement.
{"material": "I4/mmm Sr₄As₂O(110) on R-3m KHoS₂(0001)", "family": "junctions of semiconductors and insulators", "design": {"substrate": "KHoS2", "film": "Sr4As2O", "fit": 1}, "method": "One abrupt interface between two stoichiometric slabs in vacuum, at 0 K, with the film strained to the substrate. Indices are on the axes of each space group's standard setting. Each crystal was relaxed beforehand in r²SCAN+rVV10 in VASP. The learned potential PET-MAD ranked its faces and endings, and with D3 chose the arrangement, and but for magnetic metals and some other magnets set the film's thinning and inner displacements and each slab's far face, which DFT holds as they are. r²SCAN+rVV10 in our DFT code (PAW, 480 eV, dipole correction) relaxed up to 6 Å on each side of the interface, and the same atoms of each slab alone, for up to three pairs of endings. The values are those of the pair with the highest work of separation less the cost of its two cuts, which is the potential's less what the bare slabs gain in DFT. Band edges are those of the unstrained bulk crystals in HSE06, plus any spin–orbit shift from r²SCAN in VASP, lined up by the atoms' potentials in each slab's middle, and followed to the interface along any field there.", "check_against_measurements": {"summary": "The valence offsets were compared with published measurements on 103 pairs, whatever face was measured, and the conduction offsets on 40, many of them derived from measured gaps. They were 0.91 and 0.93 eV off (root mean square). Half of the valence offsets were within 0.38 eV, but 19 missed by over 1 eV, and the worst by 3.9 eV. Sorted afterwards, those with a face that is said to be made neutral by a partly filled plane, or with a warning of a field, did no better than predicting no change, and those with a gap of over 6 eV were about 1.2 eV off. The work and the dipole are unchecked. About a fifth of the library was added after this comparison: most of its magnets, ordered alloys and semimetals, every crystal of over 24 atoms, and those with Pr, Nd or a noble gas.", "properties": {"valence offset": {"bar": "missed, with a mean error in a change of 0.92 eV, against a bar of 0.35 and 1.76 for predicting no change", "least_change_taken_as_resolved": "0.95 eV"}, "conduction offset": {"bar": "missed, with a mean error in a change of 0.70 eV, against a bar of 0.35 and 1.42 for predicting no change", "least_change_taken_as_resolved": "0.95 eV"}}}, "known_limit": "Where our DFT code holds a lanthanide's 4f shell in the core, it uses pslibrary's PAW files with an added f projector. That projector was set by agreement with VASP, so a repeat in VASP isn't wholly independent. Our DFT code often warns that a k-mesh, which is shifted off Γ, lacks the crystal's symmetry. For 107 bulk crystals with that warning, the HSE06 gaps were within 0.1 eV of VASP's. Its effect on the slabs is untested.", "warnings": ["The 4f electrons of Ho are held in the core, as for a trivalent atom, by pslibrary's PAW files with an added f projector that was set by agreement with VASP.", "Nothing tests how far the two crystals would react in time, or whether this interface could be grown. Other faces, endings or oxygen contents can give very different values."], "caution": "Some of these results are doubtful; see the notes after them.", "substrate": {"formula": "KHoS2", "space_group": "R-3m", "lattice_lengths_A": [4.0, 4.0, 21.816], "face": "(0001)", "cells_in_the_ending": 2, "outer_planes_before_relaxing": "K, S₂ at 2.2 Å", "on_the_relaxed_bare_face": "each element's outermost atom lies at a depth of 0.0 Å for K, 1.8 Å for S and 3.3 Å for Ho", "hse06_gap_eV": 3.18, "r2scan_rvv10_gap_without_spin_orbit_coupling_eV": 2.65, "spin_orbit_coupling_included": true, "bare_ionisation_energy_eV": 2.31, "bare_electron_affinity_eV": -0.87}, "film": {"formula": "Sr4As2O", "space_group": "I4/mmm", "lattice_lengths_A": [4.839, 4.839, 16.302], "face": "(110)", "cells_in_the_ending": 1, "outer_planes_before_relaxing": "Sr, Sr₂As₂O at 1.7 Å (the cut goes through a plane of Sr₂, and leaves it partly filled, with Sr)", "on_the_relaxed_bare_face": "each element's outermost atom lies at a depth of 0.0 Å for Sr, 1.4 Å for O and 1.6 Å for As", "note": "The lattice lengths are the unstrained crystal's, and the bare levels the strained film's.", "hse06_gap_eV": 1.75, "r2scan_rvv10_gap_without_spin_orbit_coupling_eV": 1.52, "spin_orbit_coupling_included": true, "bare_ionisation_energy_eV": 2.44, "bare_electron_affinity_eV": 0.69}, "fit": "2 cells of Sr₄As₂O(110) on 8 of KHoS₂(0001), with [1-10] along [1-100], in 110.8 Å² and 194 atoms; the film is strained by +1.2% and −1.9% in the plane and +0.2% along its normal", "values": {"valence_offset_eV": 1.41, "conduction_offset_eV": -0.02, "work_of_separation_J_per_m2": 0.83, "shortest_distance_across_A": 2.7, "interface_dipole_eV": 1.54, "alignment": "between types I and II, as the two conduction edges are nearly level"}, "standard_errors": {}, "definitions": {"valence_offset_eV": "The film's valence edge less the substrate's.", "conduction_offset_eV": "The film's conduction edge less the substrate's.", "work_of_separation_J_per_m2": "The energy to part the interface into two relaxed slabs, with the film still strained.", "shortest_distance_across_A": "The shortest distance between an atom of the substrate and one of the film.", "interface_dipole_eV": "How far joining raises the film's levels against the substrate's, from where a common vacuum level puts them."}, "search": ["the learned potential PET-MAD, with D3's dispersion, relaxed 32 placings, and has a work of separation of 0.85 J/m² for this one", "KHoS₂(0001) is made neutral by a partly filled outer plane, and ends, before relaxing and in 2 cells of its face, in K, S₂ at 2.2 Å", "Sr₄As₂O ends, before relaxing and in one cell of its face, in Sr, Sr₂As₂O at 1.7 Å (the cut goes through a plane of Sr₂, and leaves it partly filled, with Sr)", "the potential has no spin, and was given Y in place of Ho"], "other_endings": [], "bonding": "shortest distance across 2.70 Å (O–K, the film's atom first); contacts within 1.17 times their covalent radii and 0.7 Å of both atoms' shortest: O–K 1.8 per nm² at 2.70–3.05 Å, Sr–S 4.5 per nm² at 2.96–3.39 Å, As–K 4.5 per nm² at 3.21–3.56 Å, Sr–K 5.4 per nm² at 3.31–3.66 Å", "structure": {"cell_A": [[-5.999, -3.464, 0.0], [7.999, -13.855, 0.0], [0.0, 0.0, 60.48]], "symbols": "K S S Ho Ho S S K K S S Ho Ho S S K K S S Ho Ho S S K K S S Ho Ho S S K K S S Ho Ho S S K K S S Ho Ho S S K K S S Ho Ho S S K K S S Ho Ho S S K K S S Ho Ho S S K K S S Ho Ho S S K K S S Ho Ho S S K K S S Ho Ho S S K Sr Sr Sr As As O Sr Sr Sr Sr As As O Sr Sr Sr Sr As As O Sr Sr Sr Sr As As O Sr Sr Sr Sr As As O Sr Sr Sr Sr As As O Sr Sr Sr Sr As As O Sr Sr Sr Sr As As O Sr Sr Sr Sr As As O Sr Sr Sr Sr As As O Sr Sr Sr Sr As As O Sr Sr Sr Sr As As O Sr Sr Sr Sr As As O Sr Sr Sr Sr As As O Sr", "substrate_atoms": 96, "positions_from_the_learned_potential_A": [[1.98, -10.41, 7.48], [0.0, -11.54, 9.37], [3.99, -11.55, 9.33], [4.01, -9.23, 10.82], [1.98, -12.71, 10.86], [2.01, -10.38, 12.34], [5.98, -10.4, 12.34], [4.0, -11.55, 14.48], [-0.0, -11.55, 14.48], [2.0, -12.7, 16.64], [4.0, -9.24, 16.64], [-0.0, -13.85, 18.11], [2.0, -10.39, 18.11], [4.0, -11.55, 19.59], [-0.0, -11.55, 19.59], [4.0, -9.24, 21.75], [2.0, -12.7, 21.75], [1.99, -10.41, 23.9], [0.03, -13.85, 23.93], [-0.02, -11.53, 25.41], [4.01, -11.54, 25.38], [4.01, -9.22, 26.87], [2.05, -12.68, 26.98], [1.89, -10.2, 28.75], [-0.02, -6.94, 7.48], [-2.0, -8.08, 9.37], [1.99, -8.08, 9.33], [2.01, -5.77, 10.82], [-0.02, -9.25, 10.86], [0.01, -6.92, 12.34], [3.98, -6.93, 12.34], [2.0, -8.08, 14.48], [-2.0, -8.08, 14.48], [-0.0, -9.24, 16.64], [2.0, -5.77, 16.64], [-2.0, -10.39, 18.11], [-0.0, -6.93, 18.11], [2.0, -8.08, 19.59], [-2.0, -8.08, 19.59], [2.0, -5.77, 21.75], [-0.0, -9.24, 21.75], [0.01, -6.91, 23.86], [4.01, -6.95, 23.86], [-2.0, -8.08, 25.29], [2.01, -8.09, 25.36], [2.03, -5.79, 26.85], [-0.06, -9.16, 26.82], [0.16, -6.79, 28.96], [-2.02, -3.48, 7.48], [-4.0, -4.62, 9.37], [-0.01, -4.62, 9.33], [0.01, -2.3, 10.82], [-2.02, -5.78, 10.86], [-1.99, -3.45, 12.34], [1.98, -3.47, 12.34], [-0.0, -4.62, 14.48], [-4.0, -4.62, 14.48], [-2.0, -5.77, 16.64], [-0.0, -2.31, 16.64], [-4.0, -6.93, 18.11], [-2.0, -3.46, 18.11], [-0.0, -4.62, 19.59], [-4.0, -4.62, 19.59], [-0.0, -2.31, 21.75], [-2.0, -5.77, 21.75], [-2.05, -3.47, 23.98], [1.97, -3.43, 23.9], [-4.04, -4.64, 25.51], [-0.01, -4.61, 25.39], [0.02, -2.37, 26.92], [-2.0, -5.88, 26.92], [-2.0, -3.5, 28.79], [3.98, -13.87, 7.48], [2.0, -15.01, 9.37], [5.99, -15.01, 9.33], [6.01, -12.69, 10.82], [3.98, -16.18, 10.86], [4.01, -13.84, 12.34], [7.98, -13.86, 12.34], [6.0, -15.01, 14.48], [2.0, -15.01, 14.48], [4.0, -16.16, 16.64], [6.0, -12.7, 16.64], [2.0, -17.32, 18.11], [4.0, -13.85, 18.11], [6.0, -15.01, 19.59], [2.0, -15.01, 19.59], [6.0, -12.7, 21.75], [4.0, -16.16, 21.75], [3.99, -13.88, 23.95], [-0.0, -0.0, 23.98], [2.0, -15.03, 25.45], [-1.99, -1.17, 25.47], [5.94, -12.72, 26.93], [3.95, -16.08, 27.06], [0.13, -13.99, 28.91], [-2.73, -8.14, 53.0], [0.01, -3.45, 51.36], [-4.3, -2.92, 51.36], [6.44, -14.7, 51.38], [-2.82, -5.58, 51.38], [1.59, -5.65, 51.63], [-0.18, -6.67, 50.12], [2.83, -4.93, 49.7], [-2.92, -5.08, 48.12], [-1.17, -1.17, 48.12], [3.46, -16.31, 48.12], [0.29, -3.89, 48.12], [-1.55, -7.47, 48.16], [-3.07, -8.34, 46.46], [-0.07, -6.61, 46.46], [0.04, -3.35, 44.74], [-4.19, -2.94, 44.74], [6.52, -14.54, 44.74], [-2.66, -5.6, 44.74], [1.43, -5.74, 44.74], [-0.07, -6.61, 43.03], [-3.07, -8.34, 43.03], [-2.96, -5.08, 41.31], [-1.19, -1.21, 41.32], [3.52, -16.27, 41.32], [0.34, -3.87, 41.31], [-1.57, -7.47, 41.32], [-3.07, -8.34, 39.6], [-0.07, -6.61, 39.6], [0.04, -3.35, 37.89], [-4.19, -2.94, 37.89], [6.52, -14.54, 37.89], [-2.66, -5.6, 37.89], [1.43, -5.74, 37.89], [-0.07, -6.61, 36.17], [-3.07, -8.34, 36.17], [-2.9, -5.05, 34.51], [-1.2, -1.16, 34.52], [3.42, -16.33, 34.51], [0.35, -3.87, 34.54], [-1.51, -7.49, 34.48], [-3.04, -8.31, 32.8], [-0.08, -6.64, 32.58], [0.17, -3.33, 31.46], [-4.45, -2.97, 31.31], [6.35, -14.78, 31.24], [-2.73, -5.54, 31.29], [1.58, -5.62, 30.95], [-2.88, -8.04, 29.28], [4.27, -13.34, 53.0], [1.01, -12.11, 51.36], [2.7, -8.11, 51.36], [-0.56, -9.5, 51.38], [4.18, -10.78, 51.38], [2.59, -14.31, 51.63], [6.82, -11.87, 50.12], [3.83, -13.59, 49.7], [4.08, -10.28, 48.12], [-0.17, -9.83, 48.12], [2.46, -7.65, 48.12], [1.29, -12.55, 48.12], [5.45, -12.66, 48.16], [3.93, -13.54, 46.46], [0.93, -15.27, 46.46], [1.04, -12.01, 44.74], [2.81, -8.13, 44.74], [-0.48, -9.35, 44.74], [4.34, -10.8, 44.74], [2.43, -14.4, 44.74], [0.93, -15.27, 43.03], [3.93, -13.53, 43.03], [4.04, -10.28, 41.31], [-0.19, -9.87, 41.32], [2.52, -7.62, 41.32], [1.34, -12.53, 41.31], [5.43, -12.67, 41.32], [3.93, -13.54, 39.6], [0.93, -15.27, 39.6], [1.04, -12.01, 37.89], [2.81, -8.13, 37.89], [-0.48, -9.35, 37.89], [4.34, -10.8, 37.89], [2.43, -14.4, 37.89], [0.93, -15.27, 36.17], [3.93, -13.53, 36.17], [4.06, -10.32, 34.54], [-0.18, -9.8, 34.56], [2.52, -7.61, 34.53], [1.29, -12.54, 34.61], [5.41, -12.69, 34.47], [3.86, -13.65, 32.78], [6.72, -11.91, 32.48], [1.16, -12.01, 31.62], [3.0, -7.96, 31.41], [-0.47, -9.44, 31.2], [4.06, -10.81, 31.33], [2.39, -14.34, 30.98], [4.05, -13.72, 29.15]], "relaxed_positions_A": [[1.98, -10.41, 7.48], [0.0, -11.54, 9.37], [3.99, -11.55, 9.33], [4.01, -9.23, 10.82], [1.98, -12.71, 10.86], [2.01, -10.38, 12.34], [5.98, -10.4, 12.34], [4.0, -11.55, 14.48], [0.0, -11.55, 14.48], [2.0, -12.7, 16.64], [4.0, -9.24, 16.64], [0.0, -13.85, 18.11], [2.0, -10.39, 18.11], [4.0, -11.55, 19.59], [0.0, -11.55, 19.59], [4.0, -9.24, 21.75], [2.0, -12.7, 21.75], [2.0, -10.41, 23.9], [0.03, -13.85, 23.93], [-0.02, -11.52, 25.39], [4.02, -11.54, 25.36], [4.02, -9.22, 26.82], [2.05, -12.68, 26.92], [1.9, -10.2, 28.73], [-0.02, -6.94, 7.48], [-2.0, -8.08, 9.37], [1.99, -8.08, 9.33], [2.01, -5.77, 10.82], [-0.02, -9.25, 10.86], [0.01, -6.92, 12.34], [3.98, -6.93, 12.34], [2.0, -8.08, 14.48], [-2.0, -8.08, 14.48], [0.0, -9.24, 16.64], [2.0, -5.77, 16.64], [-2.0, -10.39, 18.11], [0.0, -6.93, 18.11], [2.0, -8.08, 19.59], [-2.0, -8.08, 19.59], [2.0, -5.77, 21.75], [0.0, -9.24, 21.75], [0.02, -6.91, 23.86], [4.01, -6.94, 23.86], [-1.99, -8.07, 25.28], [2.01, -8.09, 25.34], [2.04, -5.77, 26.8], [-0.05, -9.17, 26.78], [0.16, -6.8, 28.94], [-2.02, -3.48, 7.48], [-4.0, -4.62, 9.37], [-0.01, -4.62, 9.33], [0.01, -2.3, 10.82], [-2.02, -5.78, 10.86], [-1.99, -3.45, 12.34], [1.98, -3.47, 12.34], [0.0, -4.62, 14.48], [-4.0, -4.62, 14.48], [-2.0, -5.77, 16.64], [0.0, -2.31, 16.64], [-4.0, -6.93, 18.11], [-2.0, -3.46, 18.11], [0.0, -4.62, 19.59], [-4.0, -4.62, 19.59], [0.0, -2.31, 21.75], [-2.0, -5.77, 21.75], [-2.04, -3.47, 23.96], [1.98, -3.43, 23.9], [-4.03, -4.64, 25.48], [-0.0, -4.6, 25.37], [0.02, -2.36, 26.87], [-1.99, -5.87, 26.87], [-1.99, -3.5, 28.76], [3.98, -13.87, 7.48], [2.0, -15.01, 9.37], [5.99, -15.01, 9.33], [6.01, -12.69, 10.82], [3.98, -16.18, 10.86], [4.01, -13.84, 12.34], [7.98, -13.86, 12.34], [6.0, -15.01, 14.48], [2.0, -15.01, 14.48], [4.0, -16.16, 16.64], [6.0, -12.7, 16.64], [2.0, -17.32, 18.11], [4.0, -13.85, 18.11], [6.0, -15.01, 19.59], [2.0, -15.01, 19.59], [6.0, -12.7, 21.75], [4.0, -16.16, 21.75], [3.99, -13.88, 23.94], [0.0, 0.0, 23.97], [2.0, -15.03, 25.43], [-1.99, -1.17, 25.45], [5.95, -12.72, 26.87], [3.96, -16.09, 26.99], [0.15, -14.01, 28.88], [-2.73, -8.15, 53.0], [0.0, -3.46, 51.36], [-4.31, -2.92, 51.36], [6.43, -14.7, 51.38], [-2.83, -5.59, 51.39], [1.59, -5.66, 51.64], [-0.19, -6.68, 50.12], [2.83, -4.93, 49.7], [-2.92, -5.08, 48.12], [-1.18, -1.18, 48.12], [3.46, -16.32, 48.13], [0.28, -3.89, 48.13], [-1.56, -7.47, 48.16], [-3.08, -8.34, 46.46], [-0.08, -6.61, 46.46], [0.04, -3.35, 44.74], [-4.19, -2.94, 44.75], [6.51, -14.55, 44.75], [-2.67, -5.6, 44.74], [1.42, -5.75, 44.75], [-0.08, -6.61, 43.03], [-3.08, -8.34, 43.03], [-2.96, -5.09, 41.32], [-1.19, -1.21, 41.32], [3.51, -16.28, 41.32], [0.33, -3.87, 41.32], [-1.58, -7.48, 41.32], [-3.08, -8.34, 39.6], [-0.08, -6.61, 39.6], [0.04, -3.35, 37.89], [-4.19, -2.94, 37.89], [6.51, -14.55, 37.89], [-2.67, -5.6, 37.89], [1.42, -5.75, 37.89], [-0.08, -6.61, 36.17], [-3.08, -8.34, 36.18], [-2.9, -5.06, 34.51], [-1.2, -1.16, 34.52], [3.41, -16.33, 34.49], [0.34, -3.88, 34.53], [-1.52, -7.49, 34.46], [-3.05, -8.32, 32.8], [-0.09, -6.65, 32.57], [0.16, -3.34, 31.47], [-4.47, -2.99, 31.3], [6.34, -14.78, 31.2], [-2.75, -5.55, 31.27], [1.57, -5.62, 30.91], [-2.87, -8.07, 29.29], [4.26, -13.34, 53.0], [1.0, -12.12, 51.36], [2.69, -8.12, 51.36], [-0.57, -9.51, 51.38], [4.17, -10.78, 51.39], [2.59, -14.32, 51.64], [6.81, -11.87, 50.12], [3.83, -13.59, 49.7], [4.08, -10.28, 48.12], [-0.18, -9.84, 48.12], [2.46, -7.66, 48.13], [1.28, -12.55, 48.13], [5.44, -12.67, 48.16], [3.92, -13.54, 46.46], [0.92, -15.27, 46.46], [1.04, -12.01, 44.74], [2.81, -8.14, 44.75], [-0.49, -9.35, 44.75], [4.33, -10.8, 44.74], [2.42, -14.4, 44.75], [0.92, -15.27, 43.03], [3.92, -13.54, 43.03], [4.04, -10.28, 41.32], [-0.19, -9.87, 41.32], [2.51, -7.62, 41.32], [1.33, -12.53, 41.32], [5.42, -12.67, 41.32], [3.92, -13.54, 39.6], [0.92, -15.27, 39.6], [1.04, -12.01, 37.89], [2.81, -8.14, 37.89], [-0.49, -9.35, 37.89], [4.33, -10.8, 37.89], [2.42, -14.4, 37.89], [0.92, -15.27, 36.17], [3.92, -13.54, 36.18], [4.06, -10.33, 34.54], [-0.18, -9.8, 34.56], [2.52, -7.62, 34.51], [1.29, -12.55, 34.59], [5.41, -12.69, 34.45], [3.86, -13.66, 32.78], [6.72, -11.9, 32.47], [1.16, -12.0, 31.61], [3.01, -7.98, 31.42], [-0.49, -9.44, 31.17], [4.05, -10.82, 31.29], [2.38, -14.31, 30.94], [4.05, -13.71, 29.15]], "largest_force_eV_per_A": 0.013}, "notes_on_the_results": {"warnings": ["KHoS₂'s bare levels, and so the dipole, are those of its partly filled plane, and may be far from a real surface's. So may the line-up, where the crystals hardly bond.", "Sr₄As₂O's bare levels, and so the dipole, are those of its partly filled plane, and may be far from a real surface's. So may the line-up, where the crystals hardly bond.", "The joined cell has rearranged, moving an atom of K in KHoS₂ by 3.9 Å, and another search could end elsewhere.", "Alone, the slab of KHoS₂ has rearranged, moving an atom of K by 3.9 Å, much as in the joined cell. Its bare levels are that slab's, and the work is measured against it."]}, "run_times": ["structure search with the learned potential PET-MAD and D3 (194 atoms): 475 s on 16 vCPUs (AMD EPYC).", "r²SCAN+rVV10 potentials and edges of a bulk crystal in our DFT code, 2 runs (4 to 7 atoms): 6 to 9 s each on 16 vCPUs (AMD EPYC, Intel Xeon).", "HSE06 band edges of a bulk crystal in our DFT code (4 atoms): 18 s on 16 vCPUs (AMD EPYC).", "HSE06 band edges of a bulk crystal in our DFT code (7 atoms): 8 s on 16 vCPUs (AMD EPYC).", "r²SCAN+rVV10 relaxation of a slab in our DFT code (194 atoms): 5,260 s on 16 vCPUs (Intel Xeon).", "r²SCAN+rVV10 single point of a slab in our DFT code (194 atoms): 959 s on 60 vCPUs (AMD EPYC).", "r²SCAN+rVV10 relaxation of a slab in our DFT code, 2 runs (96 to 98 atoms): 101 to 139 s each on 16 vCPUs (AMD EPYC).", "r²SCAN+rVV10 single point of a slab in our DFT code, 2 runs (96 to 98 atoms): 116 to 155 s each on 16 vCPUs (AMD EPYC).", "r²SCAN+rVV10 single point of a slab in our DFT code, with no result as it stopped with an error, 2 runs: 436 to 473 s each on 16 vCPUs (AMD EPYC)."]}